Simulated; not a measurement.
{"reaction": "Ta(N(CH3)2)5 + HI → Ta(N(CH3)2)4I + HN(CH3)2", "what": "Protolysis in the gas: the I of HI takes the place of N(CH3)2 on Ta, and that leaves with its H.", "about": "One reaction of two uncharged molecules in the gas. The first is a precursor for atomic layer or chemical vapour deposition, a fragment of one or the product of its earlier exchanges, and the other a co-reactant, etchant, by-product or radical that it may meet. Such reactions run where doses overlap, and are only analogues of those on a surface. The reaction was listed by rule, so the same pair may react faster in another way, and its molecules may never have been made. Each is taken as a monomer, though some, such as BH3 and many of Al's, dimerise. Formulas show which atoms are joined, and no multiple bonds.", "method": {"program": "PySCF 2.15.1, in Gaussian basis sets with density fitting. Elements beyond Kr have scalar-relativistic core potentials, and lighter ones no relativity.", "search": "The learned potential OrbMol-v2 searched each molecule's shapes, conformers and spins. It sought the path from random guesses with the bonds half made, and by drawing the free molecules together, and followed each saddle down on both sides. Isomers of one complex are taken to interconvert freely.", "structures": "The lowest few forms of each molecule and the lowest path's saddles were relaxed in ωB97X-D3(BJ), in def2-TZVP with def2-SVP on C and H. So were that path's intermediates, and the reactants' complex and the deepest one where the potential binds them by over 34 kJ/mol, in one whole spin. That functional also gave the harmonic vibrations (by finite differences), the dipoles, the Mayer bond orders and the Hirshfeld charges, whose free atoms are spherical, spin-restricted Hartree–Fock ones.", "energies": "Single points on those structures in def2-TZVPD, with no counterpoise correction. ωB97M-V is the main method, and each molecule has the spin that is lowest in it. Open shells are unrestricted, and so is a singlet saddle, pair's complex or molecule with a partly filled d shell, where ωB97X-D3(BJ) finds that lower. Those states were tested for stability only in that functional, from which the others start. The d⁰ molecules of Cr, Ru and Os were tested too, unless a doubt says otherwise, but are taken as open shells only where all four functionals prefer that by 8 kJ/mol or more, since exact exchange favours it. Other singlet molecules are restricted and untested. r²SCAN has no exact exchange, and usually puts barriers too low. Spin–orbit coupling is left out, but for the levels of free O, OH and halogen atoms, which are from separate first-order PBE0 runs in our DFT code.", "thermal_terms": "Ideal gases at 1 bar, of rigid rotors with unscaled harmonic vibrations, each in one conformer. The entropy of modes under about 100 cm⁻¹ is damped by Grimme's formula. All the methods share these terms.", "rates": "Transition-state theory from the free reactants over each saddle, with Eckart's tunnelling. That is in series with their meeting, as hard spheres 5 Å across, and with the products' parting, by detailed balance with such a meeting (or for a single product, with its falling apart at kT/h). They're forward rates, in the limit of high pressure, with any complex in a steady state. An error of 10 kJ/mol changes one eightfold at 300 °C. The shared entropies' error can be tenfold too, and isn't in the spread."}, "known_errors": ["Against measurements on small molecules, ωB97M-V missed three of our five marks. Its reaction enthalpies are off by 7 kJ/mol on average (8%) in 27 cases with no transition metal, which passed, and by 20 (24%) in 14 with one, which missed. Its 16 rates of abstraction are off threefold on average, which passed. Its 12 other rates are off twentyfold, and their changes between like cases by 106%, which missed. The worst are its only two of transition metals: Ti(NMe2)4 with NH3 is ten million times too slow, for no known reason, and Fe(CO)4 with H2, which changes spin, 20,000 times too fast. Its 20 activation energies are off by 7 kJ/mol (42%), which missed. In that order CCSD(T), which lacks that Ti case, is off by 6%, 16%, elevenfold, eightfold and 21%. Four more cases have no calculated rate. Nearly all the rates are of silanes and germanes, and none is of Mo, W, Ru, Rh or Ir, nor of an exchange between centres, a silylation, an addition to an oxo or a transfer of O.", "In 47 random cases with a rate, most of them small, a separate search from other random starts gave one over ten times higher in 1 (2%), by 300,000 times, and over ten times lower in 2.", "DFT refines only the potential's lowest saddle for a stage, unless that fails. "], "molecules": {"Ta(N(CH3)2)5": {"spin": "singlet", "reacting_bonds": ["Ta–N 2.02 Å, order 1.10"], "charges_e": ["Ta +0.73"], "dipole_D": 0.64, "symmetry_number": 2}, "HI": {"spin": "singlet", "reacting_bonds": ["H–I 1.61 Å, order 0.99"], "dipole_D": 0.51, "symmetry_number": 1}, "Ta(N(CH3)2)4I": {"spin": "singlet", "reacting_bonds": ["Ta–I 2.83 Å, order 0.92"], "charges_e": ["Ta +0.68"], "dipole_D": 4.95, "symmetry_number": 1}, "HN(CH3)2": {"spin": "singlet", "reacting_bonds": ["H–N 1.01 Å, order 0.98"], "dipole_D": 1.07, "symmetry_number": 1}}, "reaction_enthalpy_at_298_K_kJ_mol": {"ωB97M-V": -88.9, "PW6B95-D3(BJ)": -93.7, "PBE0-D3(BJ)": -103.3, "r²SCAN-D4": -91.2, "range": "14.4 kJ/mol, 15% of their mean size", "signs": "agree"}, "of_which_zero_point_kJ_mol": 13.2, "reaction_entropy_at_298_K_J_mol_K": 51.9, "ωB97M-V_reaction_free_energy_at_1_bar_kJ_mol": {"100 °C": -107.5, "200 °C": -111.4, "300 °C": -114.9, "400 °C": -118.0}, "paths": [{"whole_spin": "singlet", "tries": 100, "path": "The lowest found. A lower one may exist.", "stages": [{"no_barrier": "On the potential the free reactants can fall together into the products' complex with no barrier. ωB97X-D3(BJ) single points at 18 places on that approach, from +6 to -193 kJ/mol over those molecules in their lowest spins, show none over 4 kJ/mol, though one between two of them wouldn't show, and that functional and basis tend to bind more than ωB97M-V does."}], "lowest_complexes_found": [{"what": "the products' complex", "enthalpy_over_the_free_reactants_at_298_K_kJ_mol": {"ωB97M-V": -147.7, "PW6B95-D3(BJ)": -155.0, "PBE0-D3(BJ)": -144.9, "r²SCAN-D4": -136.6, "range": "18.4 kJ/mol, 13% of their mean size", "signs": "agree"}, "entropy_at_298_K_J_mol_K": -173.1, "parting": ["Ta–N 2.45 Å, order 0.31", "H–I 2.72 Å, order 0.03"], "forming": ["Ta–I 2.89 Å, order 0.92", "H–N 1.02 Å, order 0.93"], "charge_on_the_first_reactants_atoms_e": 0.18}]}], "rates": {"no_saddle": "The methods enter only by the reaction's free energy, so their agreement says nothing of the rate's error.", "°C": [100, 200, 300, 400], "log10_rate_constant_cm3_per_molecule_and_s": {"hard spheres": [-9.6, -9.6, -9.6, -9.5]}, "ωB97M-V_log10_chance_per_collision": [0.0, 0.0, 0.0, 0.0], "ωB97M-V_limited_at_300_°C_by": "the reactants' meeting, so this is only a ceiling, and the need to line up can make the real rate far lower"}, "run_times": ["search over shapes, conformers and spins, with the learned potential OrbMol-v2, 2 runs (38 to 46 atoms): 223 to 302 s each on 16 vCPUs (AMD EPYC, Intel Xeon).", "ωB97X-D3(BJ) relaxations and vibrations, and single points in four functionals, in PySCF, 2 runs (38 to 46 atoms): 5,983 to 8,512 s each on 32 vCPUs (AMD EPYC).", "search over shapes, conformers and spins, with the learned potential OrbMol-v2, 2 runs (2 to 10 atoms): 7 to 25 s each on 4 vCPUs (AMD EPYC, Intel Xeon).", "ωB97X-D3(BJ) relaxations and vibrations, and single points in four functionals, in PySCF, 2 runs (2 to 10 atoms): 11 to 95 s each on 4 vCPUs (AMD EPYC).", "search for a reaction's path, with the learned potential OrbMol-v2 (48 atoms): 2,911 s on 16 vCPUs (Intel Xeon).", "ωB97X-D3(BJ) single points along a path, in PySCF (48 atoms): 1,586 s on 32 vCPUs (AMD EPYC).", "ωB97X-D3(BJ) relaxation of a complex, its vibrations, and single points in four functionals, in PySCF (48 atoms): 16,396 s on 32 vCPUs (AMD EPYC)."]}